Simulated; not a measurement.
{"formula": "Zr3RhIr2", "space_group": "Immm", "property": "plasma frequency and Fermi velocity", "method": {"name": "r²SCAN", "program": "The DFT code and BoltzTraP2 26.3.1", "known_error": "In our tests on 28 metals, its plasma frequencies missed the measured ones by 13% in the median and were mostly too high, most of all in the magnets Fe and FeSn, at 1.7 and 2.6 times the measured."}, "notes": ["BoltzTraP2 interpolated the bands from 312 irreducible k-points. The sums over the Fermi surface are at 300 K, without spin–orbit coupling. The plasma frequency is Drude's, unscreened. All electrons are taken to have one mean free path λ, which isn't calculated. Correlations that make electrons heavier are left out."], "values": {"plasma_frequency_eV": 4.26, "rms_fermi_velocity_1e5_m_per_s": 5.23, "resistivity_times_mean_free_path_1e-16_ohm_m2": 15.1, "lowest_plasma_frequency_eV": 2.67, "highest_plasma_frequency_eV": 5.22, "resistivity_times_mean_free_path_along_best_axis_1e-16_ohm_m2": 9.54, "resistivity_times_mean_free_path_along_worst_axis_1e-16_ohm_m2": 40.8}, "structure": {"cell": {"a": 3.335, "b": 4.318, "c": 15.23}, "sites": [["Zr", "2a", 0, 0, 0], ["Zr", "4j", 0.5, 0, 0.3228], ["Rh", "2c", 0.5, 0.5, 0], ["Ir", "4j", 0.5, 0, 0.1433]], "relaxed_in": "r²SCAN", "starting_structure": "a guess, made by putting other elements into another crystal's structure, and relaxing or resizing it with learned potentials"}, "ground_state": {"method": "r²SCAN", "program": "dft", "energy_above_hull_meV_per_atom": 0, "magnetic_order": "none"}, "notes_on_the_results": {"notes": ["The plasma frequency is 5.22 eV along a, 4.49 along b and 2.67 along c, with a root mean square of 4.26. On their own k-mesh, these sums have 0.47 states per eV and atom at the Fermi level.", "The resistivity times λ is 9.54 × 10⁻¹⁶ Ω m² along a, 14.3 along b and 40.8 along c, with a harmonic mean of 15.1."]}, "run_times": {"this_property": ["r²SCAN single point with band energies (6 atoms, 392 k-points, bands at 120 k-points): 17 s on 4 vCPUs (AMD EPYC).", "r²SCAN single point with band energies, 2 runs (6 atoms, 392 k-points): 10 s (bands at 312 k-points) and 15 s (bands at 320 k-points) on 16 vCPUs (AMD EPYC).", "BoltzTraP2, band interpolation and Boltzmann transport, 2 runs (6 atoms): 4 s (6 bands, 120 irreducible k-points) and 5 s (5 bands, 312 irreducible k-points) on 4 vCPUs (AMD EPYC).", "Together these used 8.4 vCPU-minutes."]}}